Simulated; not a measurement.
{"material": "P4/nmm BaHCl(001) on Pnma Sr₃SiO(010)", "family": "junctions of semiconductors and insulators", "design": {"substrate": "Sr3SiO", "film": "BaHCl", "fit": 1}, "method": "One abrupt interface between two stoichiometric slabs in vacuum, at 0 K, with the film strained to the substrate. Indices are on the axes of each space group's standard setting. Each crystal was relaxed beforehand in r²SCAN+rVV10 in VASP. The learned potential PET-MAD ranked its faces and endings, and with D3 chose the arrangement, and but for magnetic metals and some other magnets set the film's thinning and inner displacements and each slab's far face, which DFT holds as they are. r²SCAN+rVV10 in our DFT code (PAW, 480 eV, dipole correction) relaxed up to 6 Å on each side of the interface, and the same atoms of each slab alone, for up to three pairs of endings. The values are those of the pair with the highest work of separation less the cost of its two cuts, which is the potential's less what the bare slabs gain in DFT. Band edges are those of the unstrained bulk crystals in HSE06, plus any spin–orbit shift from r²SCAN in VASP, lined up by the atoms' potentials in each slab's middle, and followed to the interface along any field there.", "check_against_measurements": {"summary": "The valence offsets were compared with published measurements on 103 pairs, whatever face was measured, and the conduction offsets on 40, many of them derived from measured gaps. They were 0.91 and 0.93 eV off (root mean square). Half of the valence offsets were within 0.38 eV, but 19 missed by over 1 eV, and the worst by 3.9 eV. Sorted afterwards, those with a face that is said to be made neutral by a partly filled plane, or with a warning of a field, did no better than predicting no change, and those with a gap of over 6 eV were about 1.2 eV off. The work and the dipole are unchecked. About a fifth of the library was added after this comparison: most of its magnets, ordered alloys and semimetals, every crystal of over 24 atoms, and those with Pr, Nd or a noble gas.", "properties": {"valence offset": {"bar": "missed, with a mean error in a change of 0.92 eV, against a bar of 0.35 and 1.76 for predicting no change", "least_change_taken_as_resolved": "0.95 eV"}, "conduction offset": {"bar": "missed, with a mean error in a change of 0.70 eV, against a bar of 0.35 and 1.42 for predicting no change", "least_change_taken_as_resolved": "0.95 eV"}}}, "warnings": ["Nothing tests how far the two crystals would react in time, or whether this interface could be grown. Other faces, endings or oxygen contents can give very different values."], "caution": "Some of these results are doubtful; see the notes after them.", "substrate": {"formula": "Sr3SiO", "space_group": "Pnma", "lattice_lengths_A": [7.107, 10.057, 7.12], "face": "(010)", "cells_in_the_ending": 1, "outer_planes_before_relaxing": "Sr₂O, Sr₂Si₂ at 2.5 Å (the cut goes through a plane of Sr₄O₂, and leaves it partly filled, with Sr₂O)", "on_the_relaxed_bare_face": "each element's outermost atom lies at a depth of 0.0 Å for O, 0.2 Å for Sr and 2.4 Å for Si", "hse06_gap_eV": 0.68, "r2scan_rvv10_gap_without_spin_orbit_coupling_eV": 0.47, "spin_orbit_coupling_included": true, "bare_ionisation_energy_eV": 2.21, "bare_electron_affinity_eV": 1.53}, "film": {"formula": "BaHCl", "space_group": "P4/nmm", "lattice_lengths_A": [4.369, 4.369, 7.188], "face": "(001)", "cells_in_the_ending": 1, "outer_planes_before_relaxing": "Cl, Ba at 1.0 Å, H₂ at 2.5 Å", "on_the_relaxed_bare_face": "each element's outermost atom lies at a depth of 0.0 Å for Cl, 1.0 Å for Ba and 2.4 Å for H", "note": "The lattice lengths are the unstrained crystal's, and the bare levels the strained film's.", "hse06_gap_eV": 4.43, "r2scan_rvv10_gap_without_spin_orbit_coupling_eV": 3.65, "spin_orbit_coupling_included": true, "bare_ionisation_energy_eV": 6.29, "bare_electron_affinity_eV": 1.86}, "fit": "5 cells of BaHCl(001) on 2 of Sr₃SiO(010), with [2-10] along [10-1], in 101.2 Å² and 190 atoms; the film is strained by +3.1% and +2.9% in the plane and −3.4% along its normal", "values": {"valence_offset_eV": -4.4, "conduction_offset_eV": -0.65, "work_of_separation_J_per_m2": 0.53, "shortest_distance_across_A": 2.48, "interface_dipole_eV": -0.31, "alignment": "staggered (type II), with the lower conduction edge in BaHCl and the higher valence edge in Sr₃SiO"}, "standard_errors": {"valence_offset_eV": 0.2, "conduction_offset_eV": 0.2, "interface_dipole_eV": 0.2}, "definitions": {"valence_offset_eV": "The film's valence edge less the substrate's.", "conduction_offset_eV": "The film's conduction edge less the substrate's.", "work_of_separation_J_per_m2": "The energy to part the interface into two relaxed slabs, with the film still strained.", "shortest_distance_across_A": "The shortest distance between an atom of the substrate and one of the film.", "interface_dipole_eV": "How far joining raises the film's levels against the substrate's, from where a common vacuum level puts them.", "standard_errors": "Rough allowances for tied endings, a field in a slab, charge in r²SCAN's bands or a semimetal's gap on the k-mesh. They aren't statistical, and leave out the method's own error."}, "search": ["the learned potential PET-MAD, with D3's dispersion, relaxed 32 placings, and has a work of separation of 0.53 J/m² for this one", "Sr₃SiO ends, before relaxing and in one cell of its face, in Sr₂O, Sr₂Si₂ at 2.5 Å (the cut goes through a plane of Sr₄O₂, and leaves it partly filled, with Sr₂O)", "BaHCl ends, before relaxing and in one cell of its face, in Cl, Ba at 1.0 Å, H₂ at 2.5 Å"], "other_endings": [], "bonding": "shortest distance across 2.48 Å (Ba–O, the film's atom first); contacts within 1.17 times their covalent radii and 0.7 Å of both atoms' shortest: Ba–O 2.0 per nm² at 2.48–2.56 Å, Cl–Sr 7.9 per nm² at 2.88–3.28 Å", "structure": {"cell_A": [[7.107, 7.12, 0.0], [-7.107, 7.12, 0.0], [0.0, 0.0, 60.48]], "symbols": "O Sr Sr Sr Sr Si Si Sr Sr O O Sr Sr Sr Sr Si Si Sr Sr O O Sr Sr Sr Sr Si Si Sr Sr O O Sr Sr Sr Sr Si Si Sr Sr O O Sr Sr Sr Sr Si Si Sr Sr O O Sr Sr Sr Sr Si Si Sr Sr O O Sr Sr Sr Sr Si Si Sr Sr O O Sr Sr Sr Sr Si Si Sr Sr O O Sr Sr Sr Sr Si Si Sr Sr O O Sr Sr Sr Sr Si Si Sr Sr O Cl Ba H H Ba Cl Cl Ba H H Ba Cl Cl Ba H H Ba Cl Cl Ba H H Ba Cl Cl Ba H H Ba Cl Cl Ba H H Ba Cl Cl Ba H H Ba Cl Cl Ba H H Ba Cl Cl Ba H H Ba Cl Cl Ba H H Ba Cl Cl Ba H H Ba Cl Cl Ba H H Ba Cl Cl Ba H H Ba Cl Cl Ba H H Ba Cl Cl Ba H H Ba Cl", "substrate_atoms": 100, "positions_from_the_learned_potential_A": [[3.63, 3.91, 7.5], [2.03, 5.37, 7.75], [-1.62, 12.12, 7.7], [-0.09, 7.72, 9.81], [-3.64, 9.92, 9.54], [3.83, 6.9, 9.85], [0.22, 3.66, 9.88], [-1.59, 12.23, 11.97], [1.99, 5.5, 11.96], [0.02, 0.05, 12.29], [-3.54, 10.63, 12.35], [1.6, 1.99, 12.64], [-1.99, 8.7, 12.63], [0.04, 6.72, 14.83], [3.6, 3.96, 14.83], [-3.67, 7.15, 14.83], [-0.12, 10.66, 14.83], [-1.95, 8.72, 17.05], [1.6, 1.96, 17.05], [3.55, 3.56, 17.34], [0.0, 0.0, 17.34], [1.95, 5.52, 17.63], [-1.6, 12.28, 17.63], [-0.04, 7.52, 19.86], [-3.6, 10.28, 19.86], [3.67, 7.1, 19.86], [0.12, 3.58, 19.86], [-1.6, 12.28, 22.08], [1.95, 5.52, 22.08], [0.0, 0.0, 22.37], [3.55, 3.56, 22.37], [1.6, 1.96, 22.66], [-1.95, 8.72, 22.66], [0.04, 6.72, 24.89], [3.6, 3.96, 24.89], [-3.67, 7.15, 24.89], [-0.12, 10.66, 24.89], [-2.06, 8.71, 27.2], [1.66, 2.0, 27.19], [-3.55, 10.68, 27.2], [-7.06, 7.13, 27.41], [1.98, 5.45, 27.74], [-1.61, 12.17, 27.7], [-0.35, 7.83, 30.02], [-4.23, 9.37, 31.6], [3.86, 7.0, 29.64], [0.32, 3.56, 29.84], [-1.85, 12.23, 31.7], [1.91, 5.73, 31.54], [3.29, 4.38, 32.79], [-3.48, 3.91, 7.5], [-5.08, 5.37, 7.75], [-1.62, 5.0, 7.7], [-0.09, 0.6, 9.81], [3.47, 9.92, 9.54], [-3.28, 6.9, 9.85], [0.22, 10.78, 9.88], [-1.59, 5.11, 11.97], [-5.12, 5.5, 11.96], [0.02, 7.17, 12.29], [3.57, 10.63, 12.35], [1.6, 9.11, 12.64], [5.12, 8.7, 12.63], [0.04, 13.84, 14.83], [-3.51, 3.96, 14.83], [3.44, 7.15, 14.83], [-0.12, 3.54, 14.83], [5.15, 8.72, 17.05], [1.6, 9.08, 17.05], [3.55, 10.68, 17.34], [0.0, 7.12, 17.34], [-5.15, 5.52, 17.63], [-1.6, 5.16, 17.63], [-0.04, 0.4, 19.86], [3.51, 10.28, 19.86], [-3.44, 7.1, 19.86], [0.12, 10.71, 19.86], [-1.6, 5.16, 22.08], [-5.15, 5.52, 22.08], [0.0, 7.12, 22.37], [3.55, 10.68, 22.37], [1.6, 9.08, 22.66], [5.15, 8.72, 22.66], [0.04, 13.84, 24.89], [-3.51, 3.96, 24.89], [3.44, 7.15, 24.89], [-0.12, 3.54, 24.89], [5.15, 8.69, 27.04], [1.59, 9.04, 27.14], [3.57, 10.61, 27.4], [-0.05, 7.17, 27.5], [-5.13, 5.46, 27.75], [-1.58, 5.1, 27.8], [-0.1, 0.49, 29.85], [3.48, 9.91, 30.1], [-3.35, 6.83, 30.0], [0.22, 10.77, 29.86], [-1.5, 4.68, 32.01], [2.02, 12.2, 31.99], [-3.39, 3.45, 32.46], [-1.99, 6.16, 52.98], [0.85, 7.58, 52.01], [-1.28, 8.29, 50.59], [0.14, 5.44, 50.59], [-1.99, 6.15, 49.18], [0.86, 7.58, 48.25], [-1.98, 6.15, 46.04], [0.86, 7.58, 45.1], [-1.28, 8.29, 43.67], [0.15, 5.44, 43.68], [-1.98, 6.15, 42.25], [0.86, 7.58, 41.31], [-1.98, 6.15, 39.1], [0.97, 7.57, 38.19], [-1.18, 8.28, 36.79], [0.23, 5.51, 36.73], [-2.03, 6.16, 35.64], [-0.0, 7.14, 33.26], [2.27, 4.74, 52.98], [5.12, 6.16, 52.01], [2.98, 6.87, 50.59], [-2.7, 11.14, 50.59], [2.27, 4.73, 49.18], [5.12, 6.15, 48.25], [2.28, 4.73, 46.04], [5.12, 6.15, 45.1], [2.99, 6.87, 43.67], [-2.69, 11.14, 43.68], [2.28, 4.73, 42.25], [5.12, 6.15, 41.31], [2.28, 4.73, 39.1], [5.03, 6.22, 38.18], [3.03, 6.89, 36.33], [-2.64, 11.14, 36.69], [2.37, 4.55, 35.21], [7.05, 7.13, 32.8], [3.7, 9.01, 52.98], [-0.57, 3.31, 52.01], [-2.7, 4.02, 50.59], [5.83, 8.29, 50.59], [3.69, 9.0, 49.18], [-0.56, 3.31, 48.25], [3.7, 9.0, 46.04], [-0.56, 3.31, 45.1], [-2.7, 4.02, 43.67], [5.84, 8.29, 43.68], [3.7, 9.0, 42.25], [-0.56, 3.31, 41.31], [3.7, 9.0, 39.1], [-0.59, 3.32, 38.18], [-2.73, 3.95, 36.74], [5.71, 8.3, 36.62], [3.75, 9.35, 34.72], [-0.45, 3.43, 34.46], [-6.25, 7.58, 52.98], [-3.41, 9.01, 52.01], [1.56, 2.59, 50.59], [-4.12, 6.86, 50.59], [-6.26, 7.58, 49.18], [-3.4, 9.0, 48.25], [-6.25, 7.58, 46.04], [-3.41, 9.0, 45.1], [1.57, 2.59, 43.67], [-4.11, 6.86, 43.68], [-6.25, 7.58, 42.25], [-3.4, 9.0, 41.31], [-6.25, 7.58, 39.1], [-3.38, 9.03, 38.27], [1.62, 2.64, 36.86], [-4.1, 6.89, 36.99], [-6.22, 7.64, 35.67], [-3.45, 8.69, 34.46], [-0.57, 10.43, 52.98], [2.27, 11.85, 52.01], [0.14, 12.56, 50.59], [1.56, 9.71, 50.59], [-0.57, 10.43, 49.18], [2.28, 11.85, 48.25], [-0.56, 10.43, 46.04], [2.28, 11.85, 45.1], [0.15, 12.56, 43.67], [1.57, 9.71, 43.68], [-0.56, 10.42, 42.25], [2.28, 11.85, 41.31], [-0.56, 10.43, 39.1], [2.24, 11.78, 38.19], [-0.07, 12.55, 36.76], [1.56, 9.58, 36.56], [-0.59, 10.34, 35.41], [2.09, 12.04, 34.87]], "relaxed_positions_A": [[3.63, 3.91, 7.5], [2.03, 5.37, 7.75], [-1.62, 12.12, 7.7], [-0.09, 7.72, 9.81], [-3.64, 9.92, 9.54], [3.83, 6.9, 9.85], [0.22, 3.66, 9.88], [-1.59, 12.23, 11.97], [1.99, 5.5, 11.96], [0.02, 0.05, 12.29], [-3.54, 10.63, 12.35], [1.6, 1.99, 12.64], [-1.99, 8.7, 12.63], [0.04, 6.72, 14.83], [3.6, 3.96, 14.83], [-3.67, 7.15, 14.83], [-0.12, 10.66, 14.83], [-1.95, 8.72, 17.05], [1.6, 1.96, 17.05], [3.55, 3.56, 17.34], [0.0, 0.0, 17.34], [1.95, 5.52, 17.63], [-1.6, 12.28, 17.63], [-0.04, 7.52, 19.86], [-3.6, 10.28, 19.86], [3.67, 7.1, 19.86], [0.12, 3.58, 19.86], [-1.6, 12.28, 22.08], [1.95, 5.52, 22.08], [0.0, 0.0, 22.37], [3.55, 3.56, 22.37], [1.6, 1.96, 22.66], [-1.95, 8.72, 22.66], [0.04, 6.72, 24.89], [3.6, 3.96, 24.89], [-3.67, 7.15, 24.89], [-0.12, 10.66, 24.89], [-2.03, 8.75, 27.13], [1.68, 1.98, 27.17], [-3.55, 10.69, 27.2], [-7.07, 7.13, 27.42], [1.96, 5.43, 27.71], [-1.65, 12.2, 27.7], [-0.3, 7.83, 29.94], [-4.12, 9.38, 31.49], [3.82, 7.05, 29.65], [0.3, 3.58, 29.82], [-1.85, 12.29, 31.72], [1.92, 5.71, 31.54], [3.32, 4.36, 32.8], [-3.48, 3.91, 7.5], [-5.08, 5.37, 7.75], [-1.62, 5.0, 7.7], [-0.09, 0.6, 9.81], [3.47, 9.92, 9.54], [-3.28, 6.9, 9.85], [0.22, 10.78, 9.88], [-1.59, 5.11, 11.97], [-5.12, 5.5, 11.96], [0.02, 7.17, 12.29], [3.57, 10.63, 12.35], [1.6, 9.11, 12.64], [5.12, 8.7, 12.63], [0.04, 13.84, 14.83], [-3.51, 3.96, 14.83], [3.44, 7.15, 14.83], [-0.12, 3.54, 14.83], [5.15, 8.72, 17.05], [1.6, 9.08, 17.05], [3.55, 10.68, 17.34], [0.0, 7.12, 17.34], [-5.15, 5.52, 17.63], [-1.6, 5.16, 17.63], [-0.04, 0.4, 19.86], [3.51, 10.28, 19.86], [-3.44, 7.1, 19.86], [0.12, 10.71, 19.86], [-1.6, 5.16, 22.08], [-5.15, 5.52, 22.08], [0.0, 7.12, 22.37], [3.55, 10.68, 22.37], [1.6, 9.08, 22.66], [5.15, 8.72, 22.66], [0.04, 13.84, 24.89], [-3.51, 3.96, 24.89], [3.44, 7.15, 24.89], [-0.12, 3.54, 24.89], [5.19, 8.73, 27.03], [1.64, 9.01, 27.1], [3.57, 10.62, 27.41], [-0.05, 7.18, 27.5], [-5.15, 5.45, 27.72], [-1.59, 5.13, 27.76], [-0.1, 0.51, 29.85], [3.5, 9.98, 30.07], [-3.33, 6.78, 30.0], [0.2, 10.83, 29.9], [-1.47, 4.73, 32.0], [2.04, 12.26, 31.99], [-3.37, 3.51, 32.47], [-2.02, 6.14, 52.96], [0.82, 7.56, 51.99], [-1.31, 8.27, 50.57], [0.11, 5.42, 50.57], [-2.02, 6.13, 49.16], [0.83, 7.56, 48.23], [-2.01, 6.13, 46.02], [0.83, 7.56, 45.08], [-1.3, 8.27, 43.65], [0.12, 5.42, 43.66], [-2.01, 6.13, 42.23], [0.83, 7.56, 41.29], [-2.01, 6.13, 39.08], [0.94, 7.53, 38.12], [-1.2, 8.26, 36.74], [0.16, 5.49, 36.74], [-2.07, 6.12, 35.56], [0.25, 7.05, 33.55], [2.24, 4.72, 52.96], [5.09, 6.14, 51.99], [2.95, 6.85, 50.57], [-2.73, 11.12, 50.57], [2.24, 4.71, 49.16], [5.09, 6.13, 48.23], [2.25, 4.71, 46.02], [5.09, 6.13, 45.08], [2.96, 6.85, 43.65], [-2.72, 11.12, 43.66], [2.25, 4.71, 42.23], [5.09, 6.13, 41.29], [2.25, 4.71, 39.08], [5.0, 6.19, 38.13], [3.01, 6.84, 36.38], [-2.65, 11.13, 36.63], [2.33, 4.57, 35.15], [7.07, 7.16, 32.83], [3.67, 8.99, 52.96], [-0.6, 3.29, 51.99], [-2.73, 4.0, 50.57], [5.8, 8.27, 50.57], [3.66, 8.98, 49.16], [-0.59, 3.28, 48.23], [3.67, 8.98, 46.02], [-0.59, 3.28, 45.08], [-2.73, 4.0, 43.65], [5.81, 8.27, 43.66], [3.67, 8.98, 42.23], [-0.59, 3.28, 41.29], [3.67, 8.98, 39.08], [-0.63, 3.3, 38.1], [-2.77, 3.93, 36.71], [5.7, 8.26, 36.64], [3.71, 9.29, 34.55], [-0.5, 3.39, 34.51], [-6.28, 7.56, 52.96], [-3.44, 8.98, 51.99], [1.53, 2.57, 50.57], [-4.15, 6.84, 50.57], [-6.29, 7.56, 49.16], [-3.43, 8.98, 48.23], [-6.28, 7.56, 46.02], [-3.44, 8.98, 45.08], [1.54, 2.57, 43.65], [-4.14, 6.84, 43.66], [-6.28, 7.56, 42.23], [-3.43, 8.98, 41.29], [-6.28, 7.56, 39.08], [-3.38, 9.02, 38.2], [1.61, 2.64, 36.85], [-4.12, 6.86, 36.97], [-6.23, 7.63, 35.66], [-3.47, 8.72, 34.48], [-0.6, 10.41, 52.96], [2.24, 11.83, 51.99], [0.11, 12.54, 50.57], [1.53, 9.69, 50.57], [-0.6, 10.41, 49.16], [2.25, 11.83, 48.23], [-0.59, 10.4, 46.02], [2.25, 11.83, 45.08], [0.12, 12.54, 43.65], [1.54, 9.69, 43.66], [-0.59, 10.4, 42.23], [2.25, 11.83, 41.29], [-0.59, 10.4, 39.08], [2.2, 11.73, 38.1], [-0.13, 12.51, 36.69], [1.49, 9.55, 36.52], [-0.63, 10.27, 35.27], [2.08, 12.0, 34.86]], "largest_force_eV_per_A": 0.064}, "notes_on_the_results": {"warnings": ["Sr₃SiO's bare levels, and so the dipole, are those of its partly filled plane, and may be far from a real surface's. So may the line-up, where the crystals hardly bond.", "In r²SCAN's narrower gaps the two crystals' bands overlap, so charge that passes between them may make the offsets too small.", "The joined cell has rearranged, moving an atom of Sr in Sr₃SiO by 1.9 Å and an atom of Cl in BaHCl by 2.7 Å, and another search could end elsewhere.", "The crystals have begun to react or mix, and the values include that. These atoms have lost at least half of their shortest bonds to their own crystal, and are bonded to the other: 1 Sr of Sr₃SiO (from O to Cl) and 1 Cl of BaHCl (from Ba to Sr)."]}, "run_times": ["structure search with the learned potential PET-MAD and D3 (190 atoms): 269 s on 16 vCPUs (AMD EPYC).", "r²SCAN+rVV10 potentials and edges of a bulk crystal in our DFT code, 2 runs (6 to 20 atoms): 5 to 8 s each on 16 vCPUs (AMD EPYC).", "HSE06 band edges of a bulk crystal in our DFT code (20 atoms): 11 s on 60 vCPUs (AMD EPYC).", "HSE06 band edges of a bulk crystal in our DFT code (6 atoms): 6 s on 16 vCPUs (AMD EPYC).", "r²SCAN+rVV10 relaxation of a slab in our DFT code, 3 runs (90 to 190 atoms): 32 to 634 s each on 16 vCPUs (AMD EPYC).", "r²SCAN+rVV10 single point of a slab in our DFT code, 3 runs (90 to 190 atoms): 61 to 196 s each on 16 vCPUs (AMD EPYC, Intel Xeon)."]}